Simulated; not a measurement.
{"title": "Ordered monolayers of R–COOH (R = 1H,1H,2H,2H-perfluorodecyl) on bare Mo(110)", "method": "Plane-wave PAW DFT in VASP 6.6.1, at 0 K with no vibrations. rev-vdW-DF2 relaxed the structures, and r²SCAN+rVV10, optB88-vdW and BEEF-vdW are single points on those. The three vdW-DFs use VASP's recommended PAW datasets at 500 eV, and r²SCAN+rVV10 harder ones at 600 eV. The single points have real-space projectors, a dipole correction and on a metal a finer mesh of k-points than the relaxations. Smearing is Gaussian, of 0.15 eV on a metal and otherwise 0.03, and energies are extrapolated to none. At each density, rigid molecules with extended chains were packed from random starts, the learned potential PET-MAD-S with D3 relaxed and varied the best of those, and DFT relaxed the lowest few. The free molecule is the lowest of up to four conformers, with its chain extended. A second search on the potential began from the lowest arrangements of the heads and their protons that it had found with ethyl tails.", "known_errors": "This kind of calculation missed our marks against measured monolayers, each of which was compared at its measured density, or else at the one with the lowest energy per molecule. For 33 layers the change of work function was off by 0.5 to 0.6 eV (69 to 87%, by the functional), mostly too negative, which is about as poor as guessing one value. Only 8 of those were measured from a clean face, and there rev-vdW-DF2 was off by 0.4 eV (56%). The tilts of 22 were off by 23° (109%), mostly too large. The thicknesses of 13 were off by 18%, and the densities of 18 by 19%, both mostly too small. The energies are unchecked. A second, harder search of 55 random layers found a packing over 0.1 eV lower for 3 of them, by up to 0.3 eV (16%). It moved their changes of work function, which depend strongly on the packing, by about 0.14 eV (12%) on average, and by up to 1.6 eV. Finer k-points moved 16 layers' energies by at most 0.02 eV (0.3% on average). The layer is a perfect crystal with at most three molecules in its cell, on a flat face. So small a cell can space the heads unevenly, which overstates a layer's crowding. A real layer has disordered chains, domains and pinholes, and may rebuild the face, as thiolates do on Cu, Ag and Au by binding adatoms. The search started from the stated form of the head, with acidic protons free to move, so another form may be lower. No barrier to forming the layer, or to its falling apart, was calculated. The energies leave out the entropy that a gas loses on binding, and any solvent, so they don't by themselves say which density forms. ", "face": {"name": "bare Mo(110)", "made": "The slab was cut from the bulk crystal, with 4 atomic layers. The lowest 2 are held at the bulk's places. It keeps the lattice constants of r²SCAN+rVV10, and was relaxed again in each layer's own cell."}, "molecule": {"formula": "C₁₁H₅F₁₇O₂", "smiles": "OC(=O)CCC(F)(F)C(F)(F)C(F)(F)C(F)(F)C(F)(F)C(F)(F)C(F)(F)C(F)(F)F", "R": "1H,1H,2H,2H-perfluorodecyl"}, "equation": "R–COOH → RCOO* + ½ H₂", "notation": "* marks what is on the face, and a negative energy is downhill from the clean face and the gas. A tilt is from the face's normal, and the thickness runs from the clean face's highest atom to each molecule's highest, both other than H, and is averaged over the cell's molecules. The change of work function is that of the vacuum level over the face, against that under the slab.", "layers": [{"molecules_per_nm²": 3.58, "area_per_molecule_Å²": 28.0, "molecules_in_the_cell": 1, "k_points": "8×8", "energy_of_the_equation_per_molecule_eV": {"rev-vdW-DF2": -2.93, "r²SCAN+rVV10": -3.19, "optB88-vdW": -3.41, "BEEF-vdW": -2.68}, "energy_per_area_in_rev-vdW-DF2_eV_per_nm²": -10.5, "change_of_work_function_eV": {"rev-vdW-DF2": 0.82, "r²SCAN+rVV10": 0.77, "optB88-vdW": 0.88, "BEEF-vdW": 1.01}, "work_function_of_the_clean_slab_eV": {"rev-vdW-DF2": 4.86, "r²SCAN+rVV10": 4.76, "optB88-vdW": 4.85, "BEEF-vdW": 4.79}, "tilt_of_each_tail_degrees": [23], "thickness_Å": 14.9, "gauche_bonds_within_the_cell's_tails": 0, "each_molecule's_bonds_to_the_face_Å": ["O–Mo 2.12, O–Mo 2.18, O–Mo 2.20, O–Mo 2.20, C–Mo 2.30, C–Mo 2.48"], "packings_relaxed_with_the_potential": 221, "DFT's_other_packings_above_it_eV_per_molecule": [0.0, 0.03, 0.06], "notes_on_the_results": {"doubts": ["A carboxylate has bent over, and binds through its carbon too, with two single C–O bonds. Its dipole is unlike the upright form's."]}}, {"molecules_per_nm²": 2.86, "area_per_molecule_Å²": 34.9, "molecules_in_the_cell": 1, "k_points": "6×8", "energy_of_the_equation_per_molecule_eV": {"rev-vdW-DF2": -2.93, "r²SCAN+rVV10": -3.23, "optB88-vdW": -3.45, "BEEF-vdW": -2.54}, "energy_per_area_in_rev-vdW-DF2_eV_per_nm²": -8.4, "change_of_work_function_eV": {"rev-vdW-DF2": 0.2, "r²SCAN+rVV10": 0.14, "optB88-vdW": 0.24, "BEEF-vdW": 0.34}, "work_function_of_the_clean_slab_eV": {"rev-vdW-DF2": 4.85, "r²SCAN+rVV10": 4.76, "optB88-vdW": 4.84, "BEEF-vdW": 4.79}, "tilt_of_each_tail_degrees": [48], "thickness_Å": 11.9, "gauche_bonds_within_the_cell's_tails": 0, "each_molecule's_bonds_to_the_face_Å": ["O–Mo 2.15, O–Mo 2.17, O–Mo 2.18, O–Mo 2.21, C–Mo 2.27, C–Mo 2.67"], "packings_relaxed_with_the_potential": 226, "DFT's_other_packings_above_it_eV_per_molecule": [0.01, 0.03, 0.07, 0.13], "notes_on_the_results": {"doubts": ["A carboxylate has bent over, and binds through its carbon too, with two single C–O bonds. Its dipole is unlike the upright form's."]}}, {"molecules_per_nm²": 2.38, "area_per_molecule_Å²": 41.9, "molecules_in_the_cell": 1, "k_points": "5×8", "energy_of_the_equation_per_molecule_eV": {"rev-vdW-DF2": -3.01, "r²SCAN+rVV10": -3.25, "optB88-vdW": -3.47, "BEEF-vdW": -2.67}, "energy_per_area_in_rev-vdW-DF2_eV_per_nm²": -7.2, "change_of_work_function_eV": {"rev-vdW-DF2": 0.53, "r²SCAN+rVV10": 0.48, "optB88-vdW": 0.57, "BEEF-vdW": 0.67}, "work_function_of_the_clean_slab_eV": {"rev-vdW-DF2": 4.83, "r²SCAN+rVV10": 4.76, "optB88-vdW": 4.85, "BEEF-vdW": 4.79}, "tilt_of_each_tail_degrees": [54], "thickness_Å": 11.0, "gauche_bonds_within_the_cell's_tails": 0, "each_molecule's_bonds_to_the_face_Å": ["O–Mo 2.16, O–Mo 2.16, O–Mo 2.17, O–Mo 2.18, C–Mo 2.24, C–Mo 2.73"], "packings_relaxed_with_the_potential": 236, "DFT's_other_packings_above_it_eV_per_molecule": [0.11, 0.12], "notes_on_the_results": {"doubts": ["A carboxylate has bent over, and binds through its carbon too, with two single C–O bonds. Its dipole is unlike the upright form's."]}}], "between_the_densities": {"molecules_per_nm²_with_the_lowest_energy_per_molecule": {"rev-vdW-DF2": 2.38, "r²SCAN+rVV10": 2.38, "optB88-vdW": 2.38, "BEEF-vdW": 3.58}, "one_density_is_within_0.05_eV_of_the_lowest_in_every_method": true, "energy_of_each_added_molecule_eV": {"from 2.38 to 2.86 per nm²": {"rev-vdW-DF2": -2.5, "r²SCAN+rVV10": -3.1, "optB88-vdW": -3.3, "BEEF-vdW": -1.9}, "from 2.86 to 3.58 per nm²": {"rev-vdW-DF2": -3.0, "r²SCAN+rVV10": -3.0, "optB88-vdW": -3.2, "BEEF-vdW": -3.2}}, "note": "An added molecule's energy is a small difference between two layers, which magnifies their errors several times."}, "structure_of_one_layer": {"molecules_per_nm²": 3.58, "cell_Å": [[5.446, 0.0, 0.0], [-1.815, 5.134, 0.0], [0.0, 0.0, 42.0]], "atoms_Å": ["Mo 0.91 1.28 1.00 held", "Mo 1.82 2.57 3.22 held", "Mo 2.71 3.84 5.46", "Mo 0.05 -0.03 7.72", "Mo 0.00 3.85 1.00 held", "Mo 2.72 0.00 3.22 held", "Mo 3.64 1.28 5.42", "Mo -0.98 2.58 7.61", "Mo 3.63 1.28 1.00 held", "Mo -0.91 2.57 3.22 held", "Mo -0.01 3.86 5.47", "Mo 2.84 0.08 7.59", "Mo 2.72 3.85 1.00 held", "Mo 0.00 0.00 3.22 held", "Mo 0.90 1.28 5.49", "Mo 1.77 2.62 7.64", "O 5.14 5.13 9.33", "C 4.77 3.81 9.53", "O 5.76 2.86 9.27", "C 3.97 3.52 10.78", "C 4.87 3.27 12.01", "C 4.10 2.51 13.06", "F 3.64 1.31 12.54", "F 2.99 3.22 13.45", "C 4.96 2.17 14.33", "F 5.95 1.31 13.92", "F 5.54 3.33 14.76", "C 4.18 1.52 15.53", "F 3.27 2.43 15.97", "F 3.53 0.42 15.07", "C 5.09 1.10 16.74", "F 5.98 0.15 16.30", "F 5.79 2.19 17.16", "C 4.30 0.51 17.96", "F 3.40 1.44 18.39", "F 3.63 -0.60 17.55", "C 5.20 0.11 19.19", "F 6.16 -0.77 18.77", "F 5.82 1.24 19.65", "C 4.42 -0.54 20.38", "F 3.42 0.30 20.78", "F 3.88 -1.72 19.97", "C 5.30 -0.84 21.65", "F 6.34 -1.64 21.34", "F 4.52 -1.48 22.55", "F 5.76 0.30 22.20", "H 3.37 2.61 10.59", "H 3.27 4.35 10.96", "H 5.24 4.22 12.44", "H 5.75 2.66 11.72"]}, "run_times": ["rev-vdW-DF2 relaxation of a molecule in VASP, with the learned potential PET-MAD-S choosing the steps, 2 runs (35 atoms): 858 to 1,319 s each on 32 vCPUs (AMD EPYC).", "single points of a molecule in VASP, in rev-vdW-DF2, optB88-vdW, BEEF-vdW (35 atoms): 770 s on 32 vCPUs (Intel Xeon).", "single points of a molecule in VASP, in r²SCAN+rVV10 (35 atoms): 726 s on 32 vCPUs (AMD EPYC).", "rev-vdW-DF2 relaxation of a molecule in VASP, with the learned potential PET-MAD-S choosing the steps (2 atoms): 160 s on 8 vCPUs (AMD EPYC).", "single points of a molecule in VASP, in rev-vdW-DF2, optB88-vdW, BEEF-vdW (2 atoms): 206 s on 8 vCPUs (AMD EPYC).", "single points of a molecule in VASP, in r²SCAN+rVV10 (2 atoms): 183 s on 8 vCPUs (AMD EPYC).", "search over packings with the learned potential PET-MAD-S and D3, 18 runs (26 to 58 atoms): 110 to 638 s each on 16 vCPUs (AMD EPYC, Intel Xeon).", "rev-vdW-DF2 relaxation in VASP, with the learned potential PET-MAD-S choosing the steps, 13 runs (16 to 50 atoms): 1,055 to 5,960 s each on 16 vCPUs (AMD EPYC, Intel Xeon).", "single points in VASP, in rev-vdW-DF2, optB88-vdW, BEEF-vdW, 8 runs (16 to 50 atoms): 2,645 to 5,645 s each on 16 vCPUs (AMD EPYC, Intel Xeon).", "single points in VASP, in r²SCAN+rVV10, 6 runs (16 to 58 atoms): 2,766 to 5,159 s each on 32 vCPUs (AMD EPYC, Intel Xeon).", "single points in VASP, in rev-vdW-DF2, with spin (50 atoms): 1,612 s on 16 vCPUs (Intel Xeon).", "rev-vdW-DF2 relaxation in VASP, with the learned potential PET-MAD-S choosing the steps, 8 runs (54 to 58 atoms): 2,526 to 12,641 s each on 32 vCPUs (AMD EPYC, Intel Xeon).", "single points in VASP, in rev-vdW-DF2, optB88-vdW, BEEF-vdW, 4 runs (54 to 58 atoms): 2,416 to 4,214 s each on 32 vCPUs (AMD EPYC, Intel Xeon).", "single points in VASP, in rev-vdW-DF2, with spin, 2 runs (54 to 58 atoms): 1,333 to 1,632 s each on 32 vCPUs (AMD EPYC, Intel Xeon)."]}